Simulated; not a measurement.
{"formula": "NaSr2CmTi4O12", "space_group": "P-42m", "property": "magnetic ground state among collinear orders", "method": {"name": "r²SCAN", "program": "dft", "known_error": "On compounds of Ce, Yb and the actinides in our tests, it told rightly whether a magnet has a net moment or is an antiferromagnet in 29 of 41, and gave moments to 30 of 43 that have no magnetic order."}, "notes": ["The moments are spins alone, and a site's is that within a sphere whose radius is about 0.4 of its atom's shortest bond.", "The values with spin–orbit coupling rest on a further run, with no atom moved and the spins started along c. All the others leave it out.", "One compound that might be among its lowest competing phases, Na₉Sr₂Cm₉Ti₂₀O₆₀ (structure by analogy, space group Pm, with 100 atoms in its primitive cell), went uncalculated, so the energy above the hull may be too low.", "Nearly all the compounds of Cm from which the hull is built are copies of like elements' compounds, so a missing competing phase is likelier than usual.", "The gap in r²SCAN is typically 20 to 30% too narrow, by our tests.", "With spin–orbit coupling a gap in r²SCAN is usually too narrow, so it needn't be nearer the real one than the gap without."], "caution": "Some of these results are doubtful; see the notes after them.", "values": {"magnetic_order": "ferromagnetic", "kind_of_order_is_decided_in_this_method": false, "net_moment_μB_per_formula_unit": 7.0, "magnetisation_T": 0.35, "site_moments_μB": {"Cm": 6.52}, "with_spin_orbit": {"sizes_of_spin_moments_μB": {"Cm": 6.34}, "net_spin_moment_μB_per_formula_unit": 6.83}, "without_it_on_the_same_k_points": {"sizes_of_spin_moments_μB": {"Cm": 6.52}, "net_spin_moment_μB_per_formula_unit": 7.0}, "list_of_orders": [{"order": "spins opposed in all of the Cm–Cm pairs at 5.45 Å and none at 7.82 Å", "energy_meV_per_magnetic_atom": -0.8}, {"order": "spins opposed in all of the Cm–Cm pairs at 5.45 Å and all at 7.82 Å", "energy_meV_per_magnetic_atom": -0.6}, {"order": "spins opposed in half of the Cm–Cm pairs at 5.45 Å and none at 7.82 Å", "energy_meV_per_magnetic_atom": -0.4}, {"order": "spins opposed in half of the Cm–Cm pairs at 5.45 Å and all at 7.82 Å", "energy_meV_per_magnetic_atom": -0.3}, {"order": "parallel spins", "energy_meV_per_magnetic_atom": 0}]}, "structure": {"cell": {"a": 5.45, "c": 7.822}, "sites": [["Na", "1a", 0, 0, 0], ["Sr", "1b", 0.5, 0.5, 0.5], ["Sr", "1c", 0, 0, 0.5], ["Cm", "1d", 0.5, 0.5, 0], ["Ti", "4m", 0, 0.5, 0.2463], ["O", "2e", 0.5, 0, 0], ["O", "2f", 0.5, 0, 0.5], ["O", "4n", 0.215, 0.215, 0.2492], ["O", "4n", 0.2964, 0.2964, 0.7598]], "relaxed_in": "r²SCAN", "starting_structure": "a guess, made by putting other elements into another crystal's structure, with its cell estimated from like compounds, by learned potentials and a fit to DFT's volumes"}, "ground_state": {"method": "r²SCAN", "program": "dft", "energy_above_hull_meV_per_atom": 16}, "notes_on_the_results": {"notes": ["By their coarse meshes of k-points, the list's energies can be several meV off.", "The lowest orders that were compared lie within 1 meV per magnetic atom of each other, so in this method the crystal would order only below about 10 K, if at all, unless other pairs of spins couple more strongly.", "The magnetic order is undecided, since the lowest states are too close to rank with confidence. One of them has opposed spins and no net moment, and the values are for another. The pairs that O bridges at over 140° are Cm–O–Cm at 5.45 Å (180°).", "This is the lowest state found from six collinear starts. The list's distances and energies, per Cm, are from rougher runs with fewer k-points, on the structure relaxed from parallel spins. With the full k-points, and relaxed only where that promised a gain, the best other state lies within 0.1 meV per Cm of it. The gap depends on the order: in r²SCAN and on the same k-points, another state, with opposed spins and no net moment, has a gap that is 0.15 eV wider. The list leaves out further states, from 0.0 up."]}}